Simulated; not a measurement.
{"series": "Adsorption of the compounds MF6 on hydroxylated α-Al₂O₃(0001), with 15.3 bridging OH per nm²", "what_changes": "the central atom M", "about": "These values are gathered from the members' own records, and the series may have further members that aren't given here. A pair of members is compared in the methods that have both. The methods disagree on it if two put it in opposite orders, each by more than any stated margin, and it's otherwise too close to tell if one is within that margin. Signs are counted likewise. A percentage is null where the mean size is within the margin. Agreement between methods doesn't show that they're right.", "quantities": [{"quantity": "adsorption energy, in eV", "methods_and_checks": ["Plane-wave PAW DFT, with one adsorbate in a periodic slab's cell. A learned potential proposed the poses, r²SCAN+rVV10 relaxed the best, and the other functionals took its lowest structure, which they relaxed again on metals and left as it was elsewhere, so another form may be lower in them. Each value is for the lowest structure found in which the adsorbate stays whole, counted from the clean slab and the free adsorbate, and is negative for binding. A member that reacted in every start, or in effect in its lowest structure, is missing. Reactions weren't searched for and no barrier was calculated, so a member with no remark on a lower product may be only metastable too. Members can also differ in their cell, as each one's coverage shows, and unlike surfaces in their slab's thickness and in how fully they're ended."], "members": [{"member": "SF6", "note": "0.7 per nm²; no bond to the surface; its class is unchecked against measurements", "r²SCAN+rVV10": -0.27, "rev-vdW-DF2": -0.2, "RPBE-D3": -0.24, "HSE06-D3": -0.25, "ωB97M-V": -0.27}, {"member": "MoF6", "note": "0.7 per nm²; Mo bonded to the surface's O at 1.81 Å, hydrogen-bonded, with 1 Al–O and 1 O–H bonds of the slab opened; its class is unchecked against measurements", "r²SCAN+rVV10": -1.47, "rev-vdW-DF2": -1.24, "RPBE-D3": -0.94, "HSE06-D3": -1.39, "ωB97M-V": -1.36}, {"member": "WF6", "note": "0.7 per nm²; W bonded to the surface's O at 1.83 Å, hydrogen-bonded, with 1 O–H bond of the slab opened; its class is unchecked against measurements", "r²SCAN+rVV10": -1.43, "rev-vdW-DF2": -1.19, "RPBE-D3": -0.93, "HSE06-D3": -1.39, "ωB97M-V": -1.35}, {"member": "ReF6", "note": "0.7 per nm²; Re bonded to the surface's O at 1.87 Å, hydrogen-bonded, with 1 O–H bond of the slab opened; its class is unchecked against measurements", "r²SCAN+rVV10": -1.24, "rev-vdW-DF2": -0.98, "RPBE-D3": -0.69, "HSE06-D3": -1.2, "ωB97M-V": -1.21}], "agreement": {"margin": 0.05, "all methods": {"on_each_member's_sign": {"agree": 4, "disagree": 0}, "on_each_pair's_order": {"agree": 5, "disagree": 0, "too_close_to_tell": 1}}, "rev-vdW-DF2 against r²SCAN+rVV10": {"on_each_member's_sign": {"agree": 4, "disagree": 0}, "on_each_pair's_order": {"agree": 5, "disagree": 0, "too_close_to_tell": 1}, "mean_difference": 0.2, "mean_absolute_difference_as_percent_of_the_mean_size": 18.1, "mean_absolute_difference_in_changes_between_members_as_percent_of_their_mean_size": 15.3}, "RPBE-D3 against r²SCAN+rVV10": {"on_each_member's_sign": {"agree": 4, "disagree": 0}, "on_each_pair's_order": {"agree": 5, "disagree": 0, "too_close_to_tell": 1}, "mean_difference": 0.402, "mean_absolute_difference_as_percent_of_the_mean_size": 36.5, "mean_absolute_difference_in_changes_between_members_as_percent_of_their_mean_size": 42.0}, "HSE06-D3 against r²SCAN+rVV10": {"on_each_member's_sign": {"agree": 4, "disagree": 0}, "on_each_pair's_order": {"agree": 5, "disagree": 0, "too_close_to_tell": 1}, "mean_difference": 0.045, "mean_absolute_difference_as_percent_of_the_mean_size": 4.1, "mean_absolute_difference_in_changes_between_members_as_percent_of_their_mean_size": 4.7}, "ωB97M-V against r²SCAN+rVV10": {"on_each_member's_sign": {"agree": 4, "disagree": 0}, "on_each_pair's_order": {"agree": 5, "disagree": 0, "too_close_to_tell": 1}, "mean_difference": 0.055, "mean_absolute_difference_as_percent_of_the_mean_size": 5.0, "mean_absolute_difference_in_changes_between_members_as_percent_of_their_mean_size": 10.0}}}]}